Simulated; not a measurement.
{"formula": "Bi3TaO7", "space_group": "P-1", "property": "elastic stiffness", "method": {"name": "r²SCAN, from the stresses under strains of about 1% with the atoms relaxed, at 0 K", "program": "dft", "known_error": "In our tests of r²SCAN on semiconductors and insulators without moments, the bulk modulus was typically 6% from the measured one (167 crystals), and the shear modulus 4%, mostly too high (57)."}, "notes": ["The constants are the independent ones, in Voigt's notation, with x along a and y in the plane of a and b.", "The first three moduli are a polycrystal's, as Hill's means of Reuss's and Voigt's bounds, and they give the sound speeds and the Debye temperature. The hydrostatic bulk modulus is a single crystal's, in the limit of zero pressure. The minimum conductivity is Cahill's estimate of what vibrations alone would carry in the same solid fully disordered, at high temperature, and isn't the crystal's.", "An elastically stable crystal can still have unstable vibrations.", "The values leave out spin–orbit coupling.", "The remaining notes are on the crystal's structure and ground state.", "With spin–orbit coupling a gap in r²SCAN is usually too narrow, so it needn't be nearer the real one than the gap without."], "caution": "The crystal's structure or ground state is in some doubt; see the notes after the results.", "values": {"bulk_modulus_GPa": 84.1, "shear_modulus_GPa": 49.2, "young_modulus_GPa": 124, "poisson_ratio": 0.25, "elastically_stable": true, "elastic_constants_GPa": {"C11": 156, "C12": 39.1, "C13": 49.6, "C22": 119, "C23": 69.1, "C33": 224, "C44": 52.2, "C55": 68.0, "C66": 36.7, "C14": 5.4, "C15": -1.7, "C16": -13.7, "C24": 5.7, "C25": -7.5, "C26": -10.2, "C34": 31.4, "C35": 5.4, "C36": -11.9, "C45": -19.6, "C46": -1.4, "C56": 9.3}, "density_g_per_cm3": 9.3, "hydrostatic_bulk_modulus_GPa": 77.6, "bulk_modulus_bounds_GPa": [77.6, 90.5], "shear_modulus_bounds_GPa": [44.3, 54.1], "universal_anisotropy_index": 1.3, "bulk_over_shear_modulus": 1.71, "young_moduli_along_x_y_z_GPa": [137, 91.1, 157], "linear_compressibilities_along_x_y_z_per_TPa": [4.64, 6.08, 2.17], "longitudinal_sound_speed_km_per_s": 4.01, "transverse_sound_speed_km_per_s": 2.3, "mean_sound_speed_km_per_s": 2.56, "debye_temperature_K": 309, "minimum_lattice_thermal_conductivity_W_per_m_K": 0.79}, "measured": ["Measured on Bi3TaO7 (phase not stated): density 9.327 g/cm³ (from XRD lattice parameters)."], "structure": {"cell": {"a": 6.668, "b": 6.979, "c": 7.626, "alpha": 73.2, "beta": 88.99, "gamma": 75.71}, "sites": [["Bi", "2i", 0.2596, 0.4903, 0.3798], ["Bi", "2i", 0.267, 0.5361, 0.8718], ["Bi", "2i", 0.4866, 0.0135, 0.7562], ["Ta", "1a", 0, 0, 0], ["Ta", "1b", 0, 0, 0.5], ["O", "2i", 0.0894, 0.9333, 0.7672], ["O", "2i", 0.1055, 0.6987, 0.1249], ["O", "2i", 0.1008, 0.6979, 0.5294], ["O", "2i", 0.2748, 0.0418, 0.4347], ["O", "2i", 0.2743, 0.0522, 0.0319], ["O", "2i", 0.4734, 0.3346, 0.1298], ["O", "2i", 0.4743, 0.3807, 0.689]], "relaxed_in": "r²SCAN", "starting_structure": "a guess, made by putting other elements into another crystal's structure, and relaxing or resizing it with learned potentials"}, "ground_state": {"method": "r²SCAN", "program": "dft", "energy_above_hull_meV_per_atom": 0, "magnetic_order": "none"}, "notes_on_the_results": {"notes": ["The remaining notes are on the crystal's structure and ground state.", "Learned potentials relaxed some other structures of this formula and put them higher, and DFT didn't calculate them, so one may still be lower.", "Without spin–orbit coupling, a wide gap in r²SCAN of an oxide of Bi is typically within about 10% of the measured edge of absorption."]}, "run_times": {"this_property": ["r²SCAN relaxation in a fixed cell for the elastic constants, 13 runs (22 atoms, 72 k-points): from 19 s (3 steps) to 40 s (7 steps) on 16 vCPUs (AMD EPYC), summing to 7.0 min."]}}